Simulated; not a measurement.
{"series": "Pairs of O on a site of C with a defect between the sites in 4H-SiC, at the charge +1", "what_changes": "the partner", "about": "These values are gathered from the members' own records, and the series may have further members that aren't given here. A pair of members is compared in the methods that have both. The methods disagree on it if two put it in opposite orders, each by more than any stated margin, and it's otherwise too close to tell if one is within that margin. Signs are counted likewise. A percentage is null where the mean size is within the margin. Agreement between methods doesn't show that they're right.", "quantities": [{"quantity": "the relaxation volume with the Fermi level tied to the conduction band's edge, in Å³", "methods_and_checks": ["Plane-wave PAW DFT, from supercells' stresses, with each method on its own lattice. Against measurements, and as a share of their mean size, HSE06 missed the volumes of 12 dopants in Si, Ge, GaAs and diamond by 20% on average, the pressure shifts of 16 levels in Si, Ge, GaAs and InP by 19%, and the traceless dipoles of 6 defects in Si and diamond by 26%, with every clear sign right. Most of those levels' shifts are largely the band's own. No other host was checked, and so no oxide or nitride."], "members": [{"member": "an interstitial F", "HSE06": 9.9, "DD-r²SCAN": 9.9, "r²SCAN": 10.1}, {"member": "an interstitial H", "HSE06": 3.8, "DD-r²SCAN": 3.8, "r²SCAN": 3.9}], "agreement": {"margin": 0.7, "all methods": {"on_each_member's_sign": {"agree": 2, "disagree": 0}, "on_each_pair's_order": {"agree": 1, "disagree": 0}}, "DD-r²SCAN against HSE06": {"on_each_member's_sign": {"agree": 2, "disagree": 0}, "on_each_pair's_order": {"agree": 1, "disagree": 0}, "mean_difference": 0.0, "mean_absolute_difference_as_percent_of_the_mean_size": 0.0, "mean_absolute_difference_in_changes_between_members_as_percent_of_their_mean_size": 0.0}, "r²SCAN against HSE06": {"on_each_member's_sign": {"agree": 2, "disagree": 0}, "on_each_pair's_order": {"agree": 1, "disagree": 0}, "mean_difference": 0.15, "mean_absolute_difference_as_percent_of_the_mean_size": 2.2, "mean_absolute_difference_in_changes_between_members_as_percent_of_their_mean_size": 1.6}}}]}